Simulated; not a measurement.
{"series": "Adsorption of SiH2Cl2 on F-ended (0001) faces of semiconductors", "what_changes": "the compound", "about": "These values are gathered from the members' own records, and the series may have further members that aren't given here. A pair of members is compared in the methods that have both. The methods disagree on it if two put it in opposite orders, each by more than any stated margin, and it's otherwise too close to tell if one is within that margin. Signs are counted likewise. A percentage is null where the mean size is within the margin. Agreement between methods doesn't show that they're right.", "quantities": [{"quantity": "adsorption energy, in eV", "methods_and_checks": ["Plane-wave PAW DFT, with one adsorbate in a periodic slab's cell. A learned potential proposed the poses, r²SCAN+rVV10 relaxed the best, and the other functionals took its lowest structure, which they relaxed again on metals and left as it was elsewhere, so another form may be lower in them. Each value is for the lowest structure found in which the adsorbate stays whole, counted from the clean slab and the free adsorbate, and is negative for binding. A member that reacted in every start, or in effect in its lowest structure, is missing. Reactions weren't searched for and no barrier was calculated, so a member with no remark on a lower product may be only metastable too. Members can also differ in their cell, as each one's coverage shows, and unlike surfaces in their slab's thickness and in how fully they're ended."], "members": [{"member": "AlN(0001), with three F for every four top Al atoms", "note": "1.0 per nm²; Cl bonded to the surface's Al at 2.36 Å, with 8 Al–F bonds of the slab opened; the search also met a lower product of a reaction, at -2.06 eV in r²SCAN+rVV10; its class is unchecked against measurements", "r²SCAN+rVV10": -1.59, "rev-vdW-DF2": -1.24, "RPBE-D3": -1.31, "HSE06-D3": -1.75, "ωB97M-V": -1.44}, {"member": "GaN(0001), with three F for every four top Ga atoms", "note": "1.0 per nm²; Si bonded to the surface's F at 1.65 Å, with 7 Ga–F bonds of the slab opened; the search also met a lower product of a reaction, at -1.96 eV in r²SCAN+rVV10; its class is unchecked against measurements", "r²SCAN+rVV10": -1.41, "rev-vdW-DF2": -1.05, "RPBE-D3": -1.09, "HSE06-D3": -1.69, "ωB97M-V": -1.25}, {"member": "fluorinated wurtzite ZnO(0001), with 5.6 bridging F per nm²", "note": "0.9 per nm²; Si bonded to the surface's F at 1.70 Å, with 2 Zn–F bonds of the slab opened; the search also met a lower product of a reaction, at -1.92 eV in r²SCAN+rVV10; its class is unchecked against measurements", "r²SCAN+rVV10": -1.16, "rev-vdW-DF2": -0.88, "RPBE-D3": -0.9, "HSE06-D3": -1.21, "ωB97M-V": -1.0}], "agreement": {"margin": 0.05, "all methods": {"on_each_member's_sign": {"agree": 3, "disagree": 0}, "on_each_pair's_order": {"agree": 3, "disagree": 0}}, "rev-vdW-DF2 against r²SCAN+rVV10": {"on_each_member's_sign": {"agree": 3, "disagree": 0}, "on_each_pair's_order": {"agree": 3, "disagree": 0}, "mean_difference": 0.33, "mean_absolute_difference_as_percent_of_the_mean_size": 23.8, "mean_absolute_difference_in_changes_between_members_as_percent_of_their_mean_size": 18.6}, "RPBE-D3 against r²SCAN+rVV10": {"on_each_member's_sign": {"agree": 3, "disagree": 0}, "on_each_pair's_order": {"agree": 3, "disagree": 0}, "mean_difference": 0.287, "mean_absolute_difference_as_percent_of_the_mean_size": 20.7, "mean_absolute_difference_in_changes_between_members_as_percent_of_their_mean_size": 14.0}, "HSE06-D3 against r²SCAN+rVV10": {"on_each_member's_sign": {"agree": 3, "disagree": 0}, "on_each_pair's_order": {"agree": 3, "disagree": 0}, "mean_difference": -0.163, "mean_absolute_difference_as_percent_of_the_mean_size": 11.8, "mean_absolute_difference_in_changes_between_members_as_percent_of_their_mean_size": 53.5}, "ωB97M-V against r²SCAN+rVV10": {"on_each_member's_sign": {"agree": 3, "disagree": 0}, "on_each_pair's_order": {"agree": 3, "disagree": 0}, "mean_difference": 0.157, "mean_absolute_difference_as_percent_of_the_mean_size": 11.3, "mean_absolute_difference_in_changes_between_members_as_percent_of_their_mean_size": 2.3}}}]}